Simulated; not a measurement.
{"material": "F-43m AlSb(100) on Pnnm In₄Se₃(010)", "family": "junctions of semiconductors and insulators", "design": {"substrate": "In4Se3", "film": "AlSb", "fit": 1}, "method": "One abrupt interface between two stoichiometric slabs in vacuum, at 0 K, with the film strained to the substrate. Indices are on the axes of each space group's standard setting. Each crystal was relaxed beforehand in r²SCAN+rVV10 in VASP. The learned potential PET-MAD ranked its faces and endings, and with D3 chose the arrangement, and but for magnetic metals and some other magnets set the film's thinning and inner displacements and each slab's far face, which DFT holds as they are. r²SCAN+rVV10 in our DFT code (PAW, 480 eV, dipole correction) relaxed up to 6 Å on each side of the interface, and the same atoms of each slab alone, for up to three pairs of endings. The values are those of the pair with the highest work of separation less the cost of its two cuts, which is the potential's less what the bare slabs gain in DFT. That pair's bare film is then compared, by its shape, with a table, made once beforehand, of the substrates that this library's calculations relaxed for the same cut of its face. Here the most like of them lies clearly above the lowest in a cell that tiles this one, of those with no more paired anions. So the film is also started from that lowest slab, strained to fit, and relaxed and run in the same way as the search's. It ends 0.14 J/m² lower, so the work of separation, the film's bare levels and the dipole are that film's. The field that carries the film's band edges to the interface in the joined cell is still fitted with the search's own film. Band edges are those of the unstrained bulk crystals in HSE06, plus any spin–orbit shift, lined up by the atoms' potentials in each slab's middle, and followed to the interface along any field there. The spin–orbit shifts of In₄Se₃ and AlSb are from r²SCAN in VASP.", "check_against_measurements": {"summary": "The valence offsets were compared with published measurements on 103 pairs, whatever face was measured, and the conduction offsets on 40, many of them derived from measured gaps. They were 0.91 and 0.93 eV off (root mean square). Half of the valence offsets were within 0.38 eV, but 19 missed by over 1 eV, and the worst by 3.9 eV. Sorted afterwards, those with a face that is said to be made neutral by a partly filled plane, or with a warning of a field, did no better than predicting no change, and those with a gap of over 6 eV were about 1.2 eV off. The work and the dipole are unchecked. About a fifth of the library was added after this comparison: most of its magnets, ordered alloys and semimetals, every crystal of over 24 atoms, and those with Pr, Nd or a noble gas.", "properties": {"valence offset": {"bar": "missed, with a mean error in a change of 0.92 eV, against a bar of 0.35 and 1.76 for predicting no change", "least_change_taken_as_resolved": "0.95 eV"}, "conduction offset": {"bar": "missed, with a mean error in a change of 0.70 eV, against a bar of 0.35 and 1.42 for predicting no change", "least_change_taken_as_resolved": "0.95 eV"}}}, "known_limit": "Our DFT code often warns that a k-mesh, which is shifted off Γ, lacks the crystal's symmetry. For 107 bulk crystals with that warning, the HSE06 gaps were within 0.1 eV of VASP's. Its effect on the slabs is untested.", "warnings": ["Only those faces of In₄Se₃ that have small cells were tried, so it may have one of lower energy.", "Nothing tests how far the two crystals would react in time, or whether this interface could be grown. Other faces, endings or oxygen contents can give very different values."], "caution": "Some of these results are doubtful; see the notes after them.", "substrate": {"formula": "In4Se3", "space_group": "Pnnm", "lattice_lengths_A": [12.372, 15.444, 4.085], "face": "(010)", "cells_in_the_ending": 1, "outer_planes_before_relaxing": "InSe, In at 1.7 Å, Se at 2.6 Å", "on_the_relaxed_bare_face": "each element's outermost atom lies at a depth of 0.0 Å for Se and 0.4 Å for In", "hse06_gap_eV": 0.62, "r2scan_rvv10_gap_without_spin_orbit_coupling_eV": 0.45, "spin_orbit_coupling_included": true, "bare_ionisation_energy_eV": 4.86, "bare_electron_affinity_eV": 4.24}, "film": {"formula": "AlSb", "space_group": "F-43m", "lattice_lengths_A": [6.165, 6.165, 6.165], "face": "(100)", "cells_in_the_ending": 2, "outer_planes_before_relaxing": "Sb, Al₂ at 1.5 Å", "on_the_relaxed_bare_face": "each element's outermost atom lies at a depth of 0.0 Å for Sb and 1.1 Å for Al", "note": "The lattice lengths are the unstrained crystal's, and the bare levels the strained film's.", "hse06_gap_eV": 1.55, "r2scan_rvv10_gap_without_spin_orbit_coupling_eV": 1.45, "spin_orbit_coupling_included": true, "bare_ionisation_energy_eV": 5.02, "bare_electron_affinity_eV": 3.47}, "fit": "8 cells of AlSb(100) on 3 of In₄Se₃(010), with [001] along [001], in 151.6 Å² and 254 atoms; the film is strained by +0.3% and −0.6% in the plane and +0.2% along its normal", "values": {"valence_offset_eV": null, "conduction_offset_eV": null, "work_of_separation_J_per_m2": null, "shortest_distance_across_A": 2.47, "interface_dipole_eV": 0.12, "alignment": null}, "standard_errors": {"valence_offset_eV": null, "conduction_offset_eV": null, "work_of_separation_J_per_m2": null, "shortest_distance_across_A": 0.02, "interface_dipole_eV": 0.28}, "definitions": {"valence_offset_eV": "The film's valence edge less the substrate's.", "conduction_offset_eV": "The film's conduction edge less the substrate's.", "work_of_separation_J_per_m2": "The energy to part the interface into two relaxed slabs, with the film still strained.", "shortest_distance_across_A": "The shortest distance between an atom of the substrate and one of the film.", "interface_dipole_eV": "How far joining raises the film's levels against the substrate's, from where a common vacuum level puts them.", "standard_errors": "Rough allowances for tied endings or joined cells, a field in a slab, charge in r²SCAN's bands or a semimetal's gap on the k-mesh. They aren't statistical, and leave out the method's own error."}, "search": ["In₄Se₃ ends, before relaxing and in one cell of its face, in InSe, In at 1.7 Å, Se at 2.6 Å", "AlSb(100) is made neutral by a partly filled outer plane, and ends, before relaxing and in 2 cells of its face, in Sb, Al₂ at 1.5 Å"], "other_endings": null, "bonding": "shortest distance across 2.47 Å (Al–Se, the film's atom first); contacts within 1.17 times their covalent radii and 0.7 Å of both atoms' shortest: Al–Se 2.0 per nm² at 2.47–2.52 Å, Sb–In 3.3 per nm² at 2.76–2.91 Å, Al–In 0.7 per nm² at 2.77 Å", "structure": {"cell_A": [[12.255, 0.0, 0.0], [0.0, 12.372, 0.0], [0.0, 0.0, 64.0]], "symbols": "In Se In Se In In Se Se In In Se In Se In In Se In Se In In Se Se In In Se In Se In In Se In Se In In Se Se In In Se In Se In In Se In Se In In Se Se In In Se In Se In In Se In Se In In Se Se In In Se In Se In In Se In Se In In Se Se In In Se In Se In In Se In Se In In Se Se In In Se In Se In In Se In Se In In Se Se In In Se In Se In In Se In Se In In Se Se In In Se In Se In Sb Al Al Sb Sb Al Al Sb Sb Al Al Sb Sb Al Al Sb Sb Al Al Sb Sb Al Al Sb Sb Al Al Sb Sb Al Al Sb Sb Al Al Sb Sb Al Al Sb Sb Al Al Sb Sb Al Al Sb Sb Al Al Sb Sb Al Al Sb Sb Al Al Sb Sb Al Al Sb Sb Al Al Sb Sb Al Al Sb Sb Al Al Sb Sb Al Al Sb Sb Al Al Sb Sb Al Al Sb Sb Al Al Sb Sb Al Al Sb Sb Al Al Sb Sb Al Al Sb Sb Al Al Sb Sb Al Al Sb Sb Al Al Sb Sb Al Al Sb Sb Al Al Sb Sb Al Al Sb", "substrate_atoms": 126, "positions_from_the_learned_potential_A": [[12.25, 11.02, 7.05], [12.25, 8.15, 6.69], [2.04, 7.89, 8.32], [2.04, 10.44, 9.36], [2.05, 6.51, 10.73], [12.25, 10.43, 11.19], [2.05, 1.74, 11.21], [0.01, 7.88, 11.98], [2.04, 4.15, 12.26], [0.01, 0.52, 12.51], [0.0, 4.32, 14.02], [2.04, 7.49, 14.37], [2.04, 10.44, 14.38], [0.0, 1.78, 14.98], [0.0, 10.59, 16.05], [2.04, 1.93, 16.65], [2.04, 4.88, 16.66], [0.0, 8.05, 17.01], [0.0, 12.06, 18.4], [2.04, 8.18, 18.77], [0.0, 4.46, 19.04], [2.04, 10.65, 19.71], [0.0, 1.99, 19.98], [2.04, 5.87, 20.35], [2.04, 1.87, 21.74], [0.0, 11.07, 22.09], [0.0, 8.11, 22.1], [2.04, 4.41, 22.7], [2.04, 7.97, 23.77], [0.0, 4.26, 24.37], [0.0, 1.3, 24.38], [2.04, 10.51, 24.74], [1.93, 6.63, 26.19], [0.01, 10.39, 26.53], [2.07, 1.58, 26.69], [0.02, 7.95, 27.57], [2.17, 4.17, 27.43], [12.16, 0.44, 28.02], [0.15, 3.58, 29.03], [11.8, 0.52, 30.82], [1.75, 1.74, 32.09], [0.94, 4.43, 31.36], [4.08, 11.02, 7.05], [4.08, 8.15, 6.69], [6.12, 7.89, 8.32], [6.13, 10.44, 9.36], [6.14, 6.51, 10.73], [4.08, 10.43, 11.19], [6.14, 1.74, 11.21], [4.09, 7.88, 11.98], [6.13, 4.15, 12.26], [4.1, 0.52, 12.51], [4.09, 4.32, 14.02], [6.13, 7.49, 14.37], [6.13, 10.44, 14.38], [4.09, 1.78, 14.98], [4.09, 10.59, 16.05], [6.13, 1.93, 16.65], [6.13, 4.88, 16.66], [4.09, 8.05, 17.01], [4.09, 12.06, 18.4], [6.13, 8.18, 18.77], [4.09, 4.46, 19.04], [6.13, 10.65, 19.71], [4.09, 1.99, 19.98], [6.13, 5.87, 20.35], [6.13, 1.87, 21.74], [4.09, 11.07, 22.09], [4.09, 8.11, 22.1], [6.13, 4.41, 22.7], [6.13, 7.97, 23.77], [4.09, 4.26, 24.37], [4.09, 1.3, 24.38], [6.13, 10.51, 24.74], [6.21, 6.61, 26.18], [4.09, 10.46, 26.53], [6.1, 1.66, 26.77], [4.07, 7.87, 27.44], [6.15, 4.2, 27.56], [4.05, 0.44, 28.15], [4.11, 4.05, 29.25], [4.04, 0.72, 30.95], [6.02, 2.33, 31.94], [4.64, 6.69, 29.91], [8.17, 11.02, 7.05], [8.17, 8.15, 6.69], [10.21, 7.89, 8.32], [10.21, 10.44, 9.36], [10.22, 6.51, 10.73], [8.17, 10.43, 11.19], [10.22, 1.74, 11.21], [8.18, 7.88, 11.98], [10.21, 4.15, 12.26], [8.18, 0.52, 12.51], [8.17, 4.32, 14.02], [10.21, 7.49, 14.37], [10.21, 10.44, 14.38], [8.17, 1.78, 14.98], [8.17, 10.59, 16.05], [10.21, 1.93, 16.65], [10.21, 4.88, 16.66], [8.17, 8.05, 17.01], [8.17, 12.06, 18.4], [10.21, 8.18, 18.77], [8.17, 4.46, 19.04], [10.21, 10.65, 19.71], [8.17, 1.99, 19.98], [10.21, 5.87, 20.35], [10.21, 1.87, 21.74], [8.17, 11.07, 22.09], [8.17, 8.11, 22.1], [10.21, 4.41, 22.7], [10.21, 7.97, 23.77], [8.17, 4.26, 24.37], [8.17, 1.3, 24.38], [10.21, 10.51, 24.74], [10.22, 6.77, 26.28], [8.17, 10.33, 26.47], [10.14, 1.76, 26.73], [8.15, 7.94, 27.57], [10.28, 4.33, 27.61], [8.16, 0.32, 27.99], [8.18, 4.37, 29.4], [8.0, 1.86, 30.29], [9.72, 1.57, 32.22], [7.1, 6.06, 31.39], [8.33, 1.86, 57.31], [7.34, 3.06, 55.3], [9.52, 7.04, 55.3], [8.43, 5.04, 53.91], [11.49, 1.96, 53.89], [6.87, 6.56, 52.35], [9.96, 3.51, 52.34], [8.42, 1.94, 50.81], [11.48, 5.03, 50.81], [6.89, 3.49, 49.26], [9.95, 6.58, 49.26], [8.42, 5.03, 47.72], [11.48, 1.94, 47.72], [6.89, 6.58, 46.17], [9.95, 3.49, 46.17], [8.42, 1.94, 44.63], [11.48, 5.03, 44.63], [6.89, 3.49, 43.08], [9.95, 6.58, 43.08], [8.42, 5.03, 41.54], [11.48, 1.94, 41.54], [6.89, 6.58, 39.99], [9.95, 3.49, 39.99], [8.42, 1.94, 38.45], [11.48, 5.03, 38.45], [6.83, 3.4, 36.9], [9.92, 6.54, 36.88], [8.5, 4.8, 35.39], [11.6, 1.85, 35.34], [6.46, 5.86, 34.11], [10.22, 3.46, 33.73], [10.9, 5.59, 32.35], [2.21, 1.86, 57.31], [1.21, 3.06, 55.3], [3.39, 7.04, 55.3], [2.31, 5.04, 53.91], [5.36, 1.96, 53.89], [0.74, 6.56, 52.35], [3.83, 3.51, 52.34], [2.29, 1.94, 50.81], [5.36, 5.03, 50.81], [0.76, 3.49, 49.26], [3.82, 6.58, 49.26], [2.29, 5.03, 47.72], [5.36, 1.94, 47.72], [0.76, 6.58, 46.17], [3.82, 3.49, 46.17], [2.29, 1.94, 44.63], [5.36, 5.03, 44.63], [0.76, 3.49, 43.08], [3.82, 6.58, 43.08], [2.29, 5.03, 41.54], [5.36, 1.94, 41.54], [0.76, 6.58, 39.99], [3.82, 3.49, 39.99], [2.29, 1.94, 38.45], [5.36, 5.03, 38.45], [0.74, 3.43, 36.95], [3.82, 6.6, 36.92], [2.16, 5.09, 35.5], [5.12, 2.07, 35.32], [0.63, 6.55, 33.85], [4.28, 4.45, 34.0], [2.91, 6.24, 32.22], [8.33, 8.05, 57.31], [7.34, 9.24, 55.3], [9.52, 0.86, 55.3], [8.43, 11.23, 53.91], [11.49, 8.15, 53.89], [6.87, 0.38, 52.35], [9.96, 9.69, 52.34], [8.42, 8.13, 50.81], [11.48, 11.22, 50.81], [6.89, 9.67, 49.26], [9.95, 0.39, 49.26], [8.42, 11.22, 47.72], [11.48, 8.13, 47.72], [6.89, 0.39, 46.17], [9.95, 9.67, 46.17], [8.42, 8.13, 44.63], [11.48, 11.22, 44.63], [6.89, 9.67, 43.08], [9.95, 0.39, 43.08], [8.42, 11.22, 41.54], [11.48, 8.13, 41.54], [6.89, 0.39, 39.99], [9.95, 9.67, 39.99], [8.42, 8.13, 38.45], [11.48, 11.22, 38.45], [6.96, 9.73, 36.84], [9.93, 0.4, 36.86], [8.29, 11.45, 35.16], [11.45, 8.2, 35.42], [6.34, 0.44, 33.59], [10.35, 10.19, 34.05], [12.18, 10.49, 32.24], [2.21, 8.05, 57.31], [1.21, 9.24, 55.3], [3.39, 0.86, 55.3], [2.31, 11.23, 53.91], [5.36, 8.15, 53.89], [0.74, 0.38, 52.35], [3.83, 9.69, 52.34], [2.29, 8.13, 50.81], [5.36, 11.22, 50.81], [0.76, 9.67, 49.26], [3.82, 0.39, 49.26], [2.29, 11.22, 47.72], [5.36, 8.13, 47.72], [0.76, 0.39, 46.17], [3.82, 9.67, 46.17], [2.29, 8.13, 44.63], [5.36, 11.22, 44.63], [0.76, 9.67, 43.08], [3.82, 0.39, 43.08], [2.29, 11.22, 41.54], [5.36, 8.13, 41.54], [0.76, 0.39, 39.99], [3.82, 9.67, 39.99], [2.29, 8.13, 38.45], [5.36, 11.22, 38.45], [0.77, 9.67, 36.96], [3.84, 0.45, 36.95], [2.36, 11.21, 35.46], [5.46, 8.04, 35.35], [0.79, 0.16, 33.79], [4.18, 9.94, 34.07], [5.42, 10.85, 32.01]], "relaxed_positions_A": [[12.25, 11.02, 7.05], [12.25, 8.15, 6.69], [2.04, 7.89, 8.32], [2.04, 10.44, 9.36], [2.05, 6.51, 10.73], [12.25, 10.43, 11.19], [2.05, 1.74, 11.21], [0.01, 7.88, 11.98], [2.04, 4.15, 12.26], [0.01, 0.52, 12.51], [0.0, 4.32, 14.02], [2.04, 7.49, 14.37], [2.04, 10.44, 14.38], [0.0, 1.78, 14.98], [0.0, 10.59, 16.05], [2.04, 1.93, 16.65], [2.04, 4.88, 16.66], [0.0, 8.05, 17.01], [0.0, 12.06, 18.4], [2.04, 8.18, 18.77], [0.0, 4.46, 19.04], [2.04, 10.65, 19.71], [0.0, 1.99, 19.98], [2.04, 5.87, 20.35], [2.04, 1.87, 21.74], [0.0, 11.07, 22.09], [0.0, 8.11, 22.1], [2.04, 4.41, 22.7], [2.04, 7.97, 23.77], [0.0, 4.26, 24.37], [0.0, 1.3, 24.38], [2.04, 10.51, 24.74], [1.92, 6.64, 26.19], [0.01, 10.41, 26.51], [2.07, 1.62, 26.68], [0.02, 7.98, 27.59], [2.18, 4.19, 27.43], [12.15, 0.47, 28.01], [0.15, 3.61, 29.03], [11.79, 0.5, 30.81], [1.76, 1.74, 32.1], [0.96, 4.46, 31.35], [4.08, 11.02, 7.05], [4.08, 8.15, 6.69], [6.12, 7.89, 8.32], [6.13, 10.44, 9.36], [6.14, 6.51, 10.73], [4.08, 10.43, 11.19], [6.14, 1.74, 11.21], [4.09, 7.88, 11.98], [6.13, 4.15, 12.26], [4.1, 0.52, 12.51], [4.09, 4.32, 14.02], [6.13, 7.49, 14.37], [6.13, 10.44, 14.38], [4.09, 1.78, 14.98], [4.09, 10.59, 16.05], [6.13, 1.93, 16.65], [6.13, 4.88, 16.66], [4.09, 8.05, 17.01], [4.09, 12.06, 18.4], [6.13, 8.18, 18.77], [4.09, 4.46, 19.04], [6.13, 10.65, 19.71], [4.09, 1.99, 19.98], [6.13, 5.87, 20.35], [6.13, 1.87, 21.74], [4.09, 11.07, 22.09], [4.09, 8.11, 22.1], [6.13, 4.41, 22.7], [6.13, 7.97, 23.77], [4.09, 4.26, 24.37], [4.09, 1.3, 24.38], [6.13, 10.51, 24.74], [6.24, 6.61, 26.18], [4.09, 10.48, 26.53], [6.1, 1.69, 26.77], [4.07, 7.9, 27.42], [6.15, 4.22, 27.59], [4.05, 0.47, 28.13], [4.1, 4.09, 29.25], [4.02, 0.68, 30.94], [6.02, 2.28, 31.92], [4.6, 6.76, 29.85], [8.17, 11.02, 7.05], [8.17, 8.15, 6.69], [10.21, 7.89, 8.32], [10.21, 10.44, 9.36], [10.22, 6.51, 10.73], [8.17, 10.43, 11.19], [10.22, 1.74, 11.21], [8.18, 7.88, 11.98], [10.21, 4.15, 12.26], [8.18, 0.52, 12.51], [8.17, 4.32, 14.02], [10.21, 7.49, 14.37], [10.21, 10.44, 14.38], [8.17, 1.78, 14.98], [8.17, 10.59, 16.05], [10.21, 1.93, 16.65], [10.21, 4.88, 16.66], [8.17, 8.05, 17.01], [8.17, 12.06, 18.4], [10.21, 8.18, 18.77], [8.17, 4.46, 19.04], [10.21, 10.65, 19.71], [8.17, 1.99, 19.98], [10.21, 5.87, 20.35], [10.21, 1.87, 21.74], [8.17, 11.07, 22.09], [8.17, 8.11, 22.1], [10.21, 4.41, 22.7], [10.21, 7.97, 23.77], [8.17, 4.26, 24.37], [8.17, 1.3, 24.38], [10.21, 10.51, 24.74], [10.23, 6.8, 26.29], [8.17, 10.33, 26.47], [10.13, 1.8, 26.74], [8.15, 7.97, 27.58], [10.27, 4.36, 27.62], [8.16, 0.33, 27.98], [8.19, 4.38, 29.43], [8.02, 1.85, 30.29], [9.72, 1.56, 32.25], [6.95, 6.07, 31.33], [8.33, 1.85, 57.34], [7.34, 3.05, 55.33], [9.52, 7.03, 55.33], [8.43, 5.03, 53.93], [11.49, 1.95, 53.92], [6.87, 6.55, 52.38], [9.96, 3.5, 52.37], [8.42, 1.93, 50.83], [11.48, 5.02, 50.83], [6.89, 3.48, 49.29], [9.95, 6.57, 49.29], [8.42, 5.02, 47.74], [11.48, 1.93, 47.74], [6.89, 6.57, 46.2], [9.95, 3.48, 46.2], [8.42, 1.93, 44.65], [11.48, 5.02, 44.65], [6.89, 3.48, 43.11], [9.95, 6.57, 43.11], [8.42, 5.02, 41.56], [11.48, 1.93, 41.56], [6.89, 6.57, 40.02], [9.95, 3.48, 40.02], [8.42, 1.93, 38.47], [11.48, 5.02, 38.47], [6.83, 3.39, 36.92], [9.93, 6.53, 36.9], [8.51, 4.79, 35.41], [11.61, 1.86, 35.36], [6.52, 5.86, 34.06], [10.22, 3.47, 33.74], [10.9, 5.59, 32.37], [2.2, 1.85, 57.34], [1.21, 3.05, 55.33], [3.39, 7.03, 55.33], [2.31, 5.03, 53.93], [5.36, 1.95, 53.92], [0.74, 6.55, 52.38], [3.83, 3.5, 52.37], [2.29, 1.93, 50.83], [5.35, 5.02, 50.83], [0.76, 3.48, 49.29], [3.82, 6.57, 49.29], [2.29, 5.02, 47.74], [5.35, 1.93, 47.74], [0.76, 6.57, 46.2], [3.82, 3.48, 46.2], [2.29, 1.93, 44.65], [5.35, 5.02, 44.65], [0.76, 3.48, 43.11], [3.82, 6.57, 43.11], [2.29, 5.02, 41.56], [5.35, 1.93, 41.56], [0.76, 6.57, 40.02], [3.82, 3.48, 40.02], [2.29, 1.93, 38.47], [5.35, 5.02, 38.47], [0.75, 3.43, 36.98], [3.81, 6.59, 36.95], [2.17, 5.07, 35.52], [5.11, 2.07, 35.32], [0.64, 6.54, 33.86], [4.3, 4.5, 34.0], [2.92, 6.3, 32.18], [8.33, 8.04, 57.34], [7.34, 9.23, 55.33], [9.52, 0.84, 55.33], [8.43, 11.22, 53.93], [11.49, 8.14, 53.92], [6.87, 0.37, 52.38], [9.96, 9.68, 52.37], [8.42, 8.11, 50.83], [11.48, 11.21, 50.83], [6.89, 9.66, 49.29], [9.95, 0.38, 49.29], [8.42, 11.21, 47.74], [11.48, 8.11, 47.74], [6.89, 0.38, 46.2], [9.95, 9.66, 46.2], [8.42, 8.11, 44.65], [11.48, 11.21, 44.65], [6.89, 9.66, 43.11], [9.95, 0.38, 43.11], [8.42, 11.21, 41.56], [11.48, 8.11, 41.56], [6.89, 0.38, 40.02], [9.95, 9.66, 40.02], [8.42, 8.11, 38.47], [11.48, 11.21, 38.47], [6.95, 9.72, 36.87], [9.94, 0.4, 36.88], [8.28, 11.44, 35.19], [11.46, 8.19, 35.43], [6.35, 0.44, 33.61], [10.32, 10.17, 34.06], [12.18, 10.5, 32.29], [2.2, 8.04, 57.34], [1.21, 9.23, 55.33], [3.39, 0.84, 55.33], [2.31, 11.22, 53.93], [5.36, 8.14, 53.92], [0.74, 0.37, 52.38], [3.83, 9.68, 52.37], [2.29, 8.11, 50.83], [5.35, 11.21, 50.83], [0.76, 9.66, 49.29], [3.82, 0.38, 49.29], [2.29, 11.21, 47.74], [5.35, 8.11, 47.74], [0.76, 0.38, 46.2], [3.82, 9.66, 46.2], [2.29, 8.11, 44.65], [5.35, 11.21, 44.65], [0.76, 9.66, 43.11], [3.82, 0.38, 43.11], [2.29, 11.21, 41.56], [5.35, 8.11, 41.56], [0.76, 0.38, 40.02], [3.82, 9.66, 40.02], [2.29, 8.11, 38.47], [5.35, 11.21, 38.47], [0.77, 9.67, 36.97], [3.85, 0.44, 36.97], [2.37, 11.2, 35.47], [5.47, 8.0, 35.37], [0.8, 0.18, 33.81], [4.15, 9.87, 34.07], [5.41, 10.82, 32.03]], "largest_force_eV_per_A": 0.039}, "notes_on_the_results": {"warnings": ["Alone, the slab of AlSb has states deep in its gap, as a face that isn't fully reconstructed does. Its bare levels, the dipole and the work may therefore be far from a real surface's, and so may the line-up where the crystals hardly bond.", "The joined cell has rearranged, moving an atom of In in In₄Se₃ by 3.6 Å and an atom of Sb in AlSb by 2.7 Å, and another search could end elsewhere.", "The crystals have begun to react or mix, and the values include that. These atoms have lost at least half of their shortest bonds to their own crystal, and are bonded to the other: 1 In of In₄Se₃ (from Se to Al).", "Alone, the slab of AlSb has rearranged, moving an atom of Sb by 3.0 Å. Its bare levels are that slab's, and the work is measured against it.", "The joined cell is the search's own, and wasn't started again from the lower bare film, so it may not be the lowest. A lower one would have a higher work, and could have another line-up and dipole.", "The comparison with measurements had each search's own bare slabs and joined cell, so it doesn't test a work that is found this way.", "Another pair of endings ties with the first, in this ranking or in the potential's alone, so its values could have come first."], "why_null": "Values of work_of_separation_J_per_m2, other_endings, valence_offset_eV, conduction_offset_eV and alignment that aren't known to be sound are left out."}, "run_times": ["structure search with the learned potential PET-MAD and D3 (254 atoms): 761 s on 16 vCPUs (AMD EPYC).", "r²SCAN+rVV10 potentials and edges of a bulk crystal in our DFT code, 2 runs (2 to 28 atoms): 8 to 11 s each on 16 vCPUs (AMD EPYC).", "HSE06 band edges of a bulk crystal in our DFT code (28 atoms): 13 s on 60 vCPUs (AMD EPYC).", "HSE06 band edges of a bulk crystal in our DFT code (2 atoms): 15 s on 16 vCPUs (AMD EPYC).", "r²SCAN+rVV10 relaxation of a slab in our DFT code, 4 runs (126 to 254 atoms): 118 to 1,149 s each on 16 vCPUs (AMD EPYC).", "r²SCAN+rVV10 single point of a slab in our DFT code, 2 runs (254 atoms): 220 to 411 s each on 60 vCPUs (Intel Xeon).", "r²SCAN+rVV10 single point of a slab in our DFT code, 3 runs (126 to 128 atoms): 73 to 219 s each on 16 vCPUs (AMD EPYC, Intel Xeon).", "r²SCAN+rVV10 relaxation of a slab in our DFT code (254 atoms): 526 s on 60 vCPUs (Intel Xeon).", "r²SCAN+rVV10 relaxation of a slab in our DFT code, with no result as it stopped with an error, 2 runs: 286 to 289 s each on 16 vCPUs (AMD EPYC).", "r²SCAN+rVV10 single point of a slab in our DFT code, with no result as it stopped with an error, 4 runs: 328 to 463 s each on 16 vCPUs (AMD EPYC, Intel Xeon).", "r²SCAN+rVV10 relaxation of the film that starts from the table's slab in our DFT code (128 atoms): 370 s on 16 vCPUs (Intel Xeon).", "r²SCAN+rVV10 single point of the film that starts from the table's slab in our DFT code (128 atoms): 142 s on 16 vCPUs (Intel Xeon).", "HSE06 band edges of In₄Se₃, at listed points and over the zone, in our DFT code (28 atoms): 45 s on 16 vCPUs (Intel Xeon).", "HSE06 band edges of AlSb, at listed points and over the zone, in our DFT code (2 atoms): 10 s on 16 vCPUs (AMD EPYC)."]}